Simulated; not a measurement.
{"formula": "CmTa2O7", "space_group": "C2/m", "property": "Bader charges", "method": {"name": "r²SCAN, with Bader's analysis of the density", "program": "our DFT code", "known_error": "In our tests on over 100 crystals, our DFT code's and VASP's mean charges of an element differed by 0.01 e in the median, and by about 0.3 e at most, in perchlorates, where our DFT code's match a calculation with all the electrons."}, "notes": ["Sites are numbered by element in the order of the structure's list, and are given only where an element's atoms differ by 0.05 e or more.", "A Bader charge is not an oxidation state: in a salt it's usually smaller, and in an alloy it also counts how the atoms share the space.", "Our own script averages the atoms' charges, and gives any maximum of the density on a bond between two like atoms of a non-metal or metalloid to those atoms.", "Electrons between the atoms, as in an electride, count as an atom's unless the density has a maximum there.", "The values leave out spin–orbit coupling.", "The remaining notes are on the crystal's structure and ground state.", "Nearly all the compounds of Cm from which the hull is built are copies of like elements' compounds, so a missing competing phase is likelier than usual.", "A partly filled 5f shell has several states in r²SCAN, and a calculation can end in one that is up to 0.1 eV per atom above the lowest, with another gap and another ranking of the magnetic orders.", "The ground state's moments on curium are the spins alone, without the orbital moments that spin–orbit coupling brings. The real moments on curium, and their order, may be quite different, or they may vanish.", "Without a U, r²SCAN can turn an insulating oxide or halide with moments into a metal.", "r²SCAN can choose the wrong magnetic order in a metal."], "caution": "The crystal's structure or ground state is in some doubt; see the notes after the results.", "structure": {"cell": {"a": 15.541, "b": 3.841, "c": 8.221, "beta": 96.48}, "sites": [["Cm", "4i", 0.1915, 0, 0.1717], ["Ta", "4i", 0.3916, 0, 0.5228], ["Ta", "4i", 0.4282, 0, 0.1303], ["O", "4i", 0.0911, 0, 0.8919], ["O", "4i", 0.1078, 0, 0.4266], ["O", "4i", 0.3001, 0, 0.6654], ["O", "4i", 0.3014, 0, 0.9935], ["O", "4i", 0.3329, 0, 0.3067], ["O", "4i", 0.4441, 0, 0.8887], ["O", "4i", 0.4862, 0, 0.3592]], "relaxed_in": "r²SCAN", "starting_structure": "a guess, made by putting other elements into another crystal's structure, with its cell estimated from like compounds, by learned potentials and a fit to DFT's volumes"}, "values": {"mean_charges_e": {"Cm": 2.37, "Ta": 3.04, "O": -1.21}, "charges_of_unlike_sites_e": {"O1": -1.25, "O2": -1.24, "O3": -1.15, "O4": -1.1, "O5": -1.22, "O6": -1.24, "O7": -1.25}, "mean_basin_volumes_Å3": {"Cm": 15.3, "Ta": 9.0, "O": 12.7}}, "ground_state": {"method": "r²SCAN", "program": "our DFT code", "energy_above_hull_meV_per_atom": 86, "magnetic_order": "ferromagnetic", "kind_of_order_is_decided_in_this_method": false}, "notes_on_the_results": {"notes": ["The remaining notes are on the crystal's structure and ground state.", "The magnetic order is undecided, since the lowest states are too close to rank with confidence.", "r²SCAN puts the filled 5f levels of curium too high and the empty ones too low, which can close a gap, and then makes its magnetic order unreliable."]}, "run_times": {"this_property": ["Our DFT code, r²SCAN single point with Bader charges (20 atoms, 480 k-points, spin-polarised): 2.5 min on 16 vCPUs (Intel Xeon)."]}}